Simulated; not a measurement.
{"material": "Fm-3m ThN(111) on P6₃/mmc MoTe₂(0001)", "family": "metals on semiconductors and insulators", "design": {"substrate": "MoTe2", "film": "ThN", "fit": 1}, "method": "One abrupt interface between two stoichiometric slabs in vacuum, at 0 K, with the film strained to the substrate. Each crystal was relaxed beforehand in r²SCAN+rVV10 in VASP. The learned potential PET-MAD ranked its faces and endings, and with D3 chose the arrangement, and but for a ferromagnet set the film's thinning and inner displacements and each slab's far face, which DFT holds as they are. r²SCAN+rVV10 in our DFT code (PAW, 480 eV, dipole correction) relaxed up to 6 Å on each side of the interface, and the same atoms of each slab alone, for up to three pairs of endings. The values are those of the pair with the highest work of separation less what its two cuts cost in the potential. Band edges are those of the unstrained bulk crystals in HSE06, plus any spin–orbit shift from r²SCAN in VASP, lined up by the atoms' potentials in each slab's middle, and followed to the interface along any field there.", "check_against_measurements": {"summary": "The barriers were compared with published measurements on 249 pairs, whatever face was measured and with a pair's two barriers related by its measured gap, and were 0.45 eV off for electrons and 0.53 for holes (root mean square), with the largest misses on wide gaps. Their differences between two substrates under one metal beat predicting none, though for electrons only narrowly without the gaps of over 5 eV, but those between two metals on one substrate didn't: they were 0.44 eV off against 0.38, though 70% of those measured at 0.2 eV or more had the right sign. The works were compared with those of 62 pairs, mostly from liquid drops on ceramics or glass and then raised by 28% (the median by which the solid metals' calculated surface energies exceed their liquids' measured surface tensions), and were 0.76 J/m² too high on average, most of all on nitrides, SiC and diamond, and their differences were worse than predicting none (1.04 against 0.54 J/m²). The dipole is unchecked. Where two metals' barriers were calculated to differ by 0.65 eV or more, the measured difference was typically a third of that, so a ranking of metals is the calculation's, and may not hold in real contacts. The 25 electron barriers that were calculated at 0.6 eV or less, with 1.5 eV or more for holes, were 0.5 eV too low on average. About a fifth of the library was added after this comparison: most of its magnets, ordered alloys and semimetals, every crystal of over 24 atoms, and those with Pr, Nd or a noble gas. Eleven electron barriers with those metals, seven of them Cr's, were then 0.77 eV off, or 0.43 without Cr on BN, which was 2.2 eV too low. Three more were stopped unfinished.", "properties": {"electron barrier": {"bar": "missed, with an error in a change of substrate of 0.63 eV, against a bar of 0.40 and 1.31 for predicting no change", "least_change_taken_as_resolved": "0.65 eV"}, "hole barrier": {"bar": "missed, with an error in a change of substrate of 0.80 eV, against a bar of 0.40 and 1.71 for predicting no change", "least_change_taken_as_resolved": "0.8 eV"}}, "failed": {"a barrier's change between two metals on one substrate": "an error of 0.44 eV, against a bar of 0.40 and 0.38 for predicting no change", "work of separation": "an error in a change of 1.04 J/m², against a bar of 0.45 and 0.54 for predicting no change"}}, "known_limit": "Against measurements of liquid metals on crystals with a gap, this method's works of separation did worse than predicting no change. They are those of ideal, clean faces, and can be many times the measured ones, above all on diamond, SiC and nitrides. Where a line on other endings gives only their values, their warnings weren't printed. Such an ending may have a field, charge in its bands, next to no gap or rearranged atoms, as about half of those in a test of junctions did.", "warnings": ["Nothing tests whether the two crystals would react, or whether this interface could be grown. Other faces, endings or oxygen contents can give very different values."], "substrate": {"formula": "MoTe2", "space_group": "P6_3/mmc", "lattice_lengths_A": [3.546, 3.546, 14.239], "face": "(0001)", "cells_in_the_ending": 1, "outer_planes_before_relaxing": "Te, Mo at 1.8 Å", "hse06_gap_eV": 1.21, "spin_orbit_coupling_included": true, "bare_ionisation_energy_eV": 5.14, "bare_electron_affinity_eV": 3.93}, "film": {"formula": "ThN", "space_group": "Fm-3m", "lattice_lengths_A": [5.16, 5.16, 5.16], "face": "(111)", "cells_in_the_ending": 1, "outer_planes_before_relaxing": "Th, N at 1.5 Å, Th at 3.0 Å", "bare_work_function_eV": 3.71}, "fit": "1 cell of ThN(111) on 1 of MoTe₂(0001), with [1-10] along [11-20], in 10.9 Å² and 20 atoms; the film is strained by −2.8% and −2.8% in the plane and +3.2% along its normal", "values": {"electron_barrier_eV": 0.28, "hole_barrier_eV": 0.93, "work_of_separation_J_per_m2": 1.52, "shortest_distance_across_A": 3.34, "interface_dipole_eV": -0.51}, "standard_errors": {}, "definitions": {"electron_barrier_eV": "The substrate's conduction edge less the Fermi level.", "hole_barrier_eV": "The Fermi level less the substrate's valence edge.", "work_of_separation_J_per_m2": "The energy to part the interface into two relaxed slabs, with the film still strained.", "shortest_distance_across_A": "The shortest distance between an atom of the substrate and one of the film.", "interface_dipole_eV": "How far joining raises the film's levels against the substrate's, from where a common vacuum level puts them."}, "search": ["the learned potential PET-MAD, with D3's dispersion, relaxed 32 placings of 2 pairs of endings, and has a work of separation of 1.85 J/m² for this one", "MoTe₂ ends, before relaxing and in one cell of its face, in Te, Mo at 1.8 Å", "ThN ends, before relaxing and in one cell of its face, in Th, N at 1.5 Å, Th at 3.0 Å"], "other_endings": ["in the same DFT with ThN ending in N, Th at 1.5 Å, N at 3.0 Å, which ranks 0.90 J/m² behind: electron barrier 0.69 eV, hole barrier 0.52 eV, dipole +0.55 eV and work of separation 0.58 J/m²"], "bonding": "shortest distance across 3.34 Å (Th–Te, the film's atom first); contacts within 1.17 times their covalent radii and 0.7 Å of both atoms' shortest: Th–Te 27.6 per nm² at 3.34 Å", "structure": {"cell_A": [[3.546, 0.0, 0.0], [-1.773, 3.071, 0.0], [0.0, 0.0, 51.2]], "symbols": "Te Mo Te Te Mo Te Te Mo Te Te Mo Te N Th N Th N Th N Th", "substrate_atoms": 12, "positions_from_the_learned_potential_A": [[1.77, 1.02, 6.85], [-0.01, 2.05, 8.64], [1.77, 1.02, 10.43], [0.0, 2.05, 13.91], [1.77, 1.02, 15.7], [0.0, 2.05, 17.5], [1.77, 1.02, 21.03], [0.0, 2.05, 22.82], [1.77, 1.02, 24.62], [-0.01, 2.06, 28.12], [1.76, 1.03, 29.91], [-0.01, 2.06, 31.74], [-0.02, 2.06, 44.35], [1.75, 1.04, 43.5], [3.52, 0.02, 41.62], [-0.02, 2.06, 40.3], [1.75, 1.04, 38.8], [3.53, 0.01, 37.25], [-0.02, 2.06, 35.74], [1.76, 1.04, 34.26]], "relaxed_positions_A": [[1.77, 1.02, 6.85], [-0.01, 2.05, 8.64], [1.77, 1.02, 10.43], [0.0, 2.05, 13.91], [1.77, 1.02, 15.7], [0.0, 2.05, 17.5], [1.77, 1.02, 21.03], [0.0, 2.05, 22.82], [1.77, 1.02, 24.62], [-0.01, 2.06, 28.08], [1.76, 1.03, 29.86], [-0.01, 2.06, 31.7], [-0.01, 2.05, 44.48], [1.76, 1.03, 43.63], [3.54, 0.01, 41.75], [-0.01, 2.06, 40.43], [1.76, 1.03, 38.93], [3.54, 0.01, 37.36], [-0.01, 2.06, 35.81], [1.76, 1.03, 34.33]], "largest_force_eV_per_A": 0.02}, "run_times": ["structure search with the learned potential PET-MAD and D3 (20 atoms): 54 s on 16 vCPUs (AMD EPYC).", "r²SCAN+rVV10 potentials and edges of a bulk crystal in our DFT code (6 atoms): 4 s on 16 vCPUs (AMD EPYC).", "HSE06 band edges of a bulk crystal in our DFT code (6 atoms): 31 s on 16 vCPUs (Intel Xeon).", "r²SCAN+rVV10 relaxation of a slab in our DFT code, 3 runs (8 to 20 atoms): 15 to 73 s each on 16 vCPUs (AMD EPYC).", "r²SCAN+rVV10 single point of a slab in our DFT code, 3 runs (8 to 20 atoms): 7 to 54 s each on 16 vCPUs (AMD EPYC).", "r²SCAN+rVV10 relaxation of a slab in our DFT code (20 atoms): 510 s on 16 vCPUs (Intel Xeon).", "r²SCAN+rVV10 single point of a slab in our DFT code, 2 runs (8 to 20 atoms): 12 to 132 s each on 16 vCPUs (AMD EPYC).", "r²SCAN+rVV10 relaxation of a slab in our DFT code (8 atoms): 75 s on 16 vCPUs (AMD EPYC)."]}